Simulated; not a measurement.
{"formula": "SrBr2·2H2O", "space_group": "C2/c", "property": "band gap", "method": {"name": "HSE06, without phonons or spin–orbit coupling, but for the values that name the coupling", "program": "dft", "known_error": "In our tests on crystals other than halides to which it gave 4 to 6 eV, HSE06 missed 14 measured band gaps by 0.4 eV on average, nearly always too narrow, and 28 edges of absorption by as much, either way."}, "notes": ["HSE06's band edges were sought on its k-mesh, at points where the ground state's bands lie at or near their edges, and where its own levels pointed to a narrower gap. So a place that symmetry doesn't fix is usually taken from those bands, and is only rough.", "The change that spin–orbit coupling makes to the gap is from HSE06 made self-consistent with it.", "Coordinates of k are in the reciprocal axes of the conventional cell."], "structure": {"cell": {"a": 9.749, "b": 6.985, "c": 8.125, "beta": 102.15}, "sites": [["Sr", "4e", 0, 0.1045, 0.25], ["O", "8f", 0.0135, 0.2122, 0.9437], ["H", "8f", 0.0702, 0.285, 0.6067], ["H", "8f", 0.0904, 0.2997, 0.9352], ["Br", "8f", 0.2051, 0.4636, 0.3171]], "relaxed_in": "r²SCAN", "starting_structure": "a guess, made by putting other elements into another crystal's structure, and relaxing or resizing it with learned potentials"}, "values": {"band_gap_eV": 5.46, "gap_type": "indirect", "valence_top_at": "near k = (0.56, 0, 0)", "conduction_bottom_at": "Γ", "least_direct_gap_eV": 5.49, "least_direct_gap_at": "Γ", "band_gap_with_spin_orbit_eV": 5.31, "gap_type_with_spin_orbit": "indirect, but nearly direct", "least_direct_gap_with_spin_orbit_eV": 5.33}, "ground_state": {"method": "r²SCAN", "program": "dft", "energy_above_hull_meV_per_atom": 0, "band_gap_eV": 4.89, "magnetic_order": "none"}, "run_times": {"this_property": ["HSE06 single point with band energies, 2 runs (18 atoms, bands at 5 k-points): 14 s (18 k-points) and 23 s (30 k-points) on 16 vCPUs (Intel Xeon).", "r²SCAN+SOC single point with band energies (18 atoms, 24 k-points, with a search for the band edges over many further k-points): 6 s on 16 vCPUs (AMD EPYC).", "HSE06+SOC single point with band energies (18 atoms, 18 k-points, bands at 2 k-points): 38 s on 16 vCPUs (Intel Xeon).", "Together these used 22 vCPU-minutes."]}}